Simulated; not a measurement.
{"property": "nucleation of a metal on a surface: a small cluster, flat against heaped", "metal": "Re", "atoms": 3, "substrate": "graphene", "series": ["Re clusters on graphene, by the number of atoms", "Clusters of 3 atoms on graphene, by the metal", "Clusters of 3 Re atoms, by the substrate"], "slab": "It's one free-standing layer. Its cell has 50 atoms.", "method": "Plane-wave PAW DFT, with a dipole correction, a 4×4 k-mesh and 0.05 eV of Gaussian smearing, from which the energies are extrapolated to none. r²SCAN+rVV10 (cutoff 450 eV) chose the structures. PBEsol (420 eV) and rev-vdW-DF2 (420 eV) relaxed those again wherever they give a value, with no wider search. Each of these has its own lattice constant. In the DFT code each final energy had a search for lower electronic states with collinear spins, which doesn't try every magnetic order. There is no spin–orbit, zero-point or thermal term, and no vibrations were calculated. The free atom is in each method's lowest state, which needn't be the real atom's.", "search": "The learned potentials PET-MAD-S v1.6.0 and PET-OMat-S v1.0.0 (with D3) and a third one relaxed 390 random, grown and altered starts, and any that split or came within 4.3 Å of its periodic image was dropped. r²SCAN+rVV10 at 450 eV on a 2×2 k-mesh shifted off Γ began to relax 17 of their low structures, and went on with 6, of which 2 had the full settings. A potential also chose some of the relaxations' steps, but every structure here ends on DFT's own forces (at most 0.06 eV/Å, or 0.08 in the other relaxed methods). In PBEsol the lone adatom is a lower one, at another site or spin than the one that is printed, from a separate search for its diffusion in the same cell. The clusters had no such search, so that is left out of the agreement on the binding's sign.", "definitions": "A cluster is heaped if an atom sits on top of others, or stands over 1.2 Å above one and clearly further from the slab, so an upright one counts. Any other is called flat, and can be tilted, puckered or even three-dimensional. Either may be a saddle. One under which a bond of the slab has parted counts apart, as reacted. Reactions, alloying and defects weren't searched for. But for their difference, the energies are of the lower of flat and heaped, and a positive binding is a gain.", "known_errors": "This method missed our own marks against measurements. In r²SCAN+rVV10, dimers' binding on metals had a median error of 47% (0.09 eV; always guessing the measured median gives 34%), too strong in 6 of 14, with the right sign in 10 of 11 changes over 0.1 eV. Lone atoms' binding, nearly all on metals, had a median error of 26% (0.53 eV; always guessing the measured median gives 15%), too strong in 21 of 26, with the right sign in 48 of 62 changes over 0.1 eV. Whether the flat cluster of six is the lower gave the observed wetting in 50 of 59 pairs, and wrongly said 'wets' in 9 and 'does not wet' in 0, while guessing that metals alone are wetted gets 50. No nitride, silica or passivated face was among these. A search of twice the effort from another seed, on 25 random pairs of this sort, ended over 0.1 eV lower for 8 of 129 structures and as much higher for 1 (by at most 1.2 eV, or 11% of that one's binding against free atoms). It found 6 forms that the first hadn't, and missed 3. With a denser mesh (and a metal one layer thicker) or a wider sheet, the binding per atom of 12 clusters of four against free atoms moved by at most 0.09 eV (2%). Heaped less flat moved by at most 0.11 eV (10% of its mean size), but for one case whose new search missed the lowest heap, by 2.0 eV.", "note": "Its flat form's atoms differ in height by 1.1 Å, so that form isn't a level layer.", "energies_eV": {"heaped less flat, for the whole cluster (positive if flat is lower)": {"r²SCAN+rVV10": -0.83, "PBEsol": -0.9, "rev-vdW-DF2": -0.6}, "binding per atom, against lone adatoms": {"r²SCAN+rVV10": 2.86, "PBEsol": 3.26, "rev-vdW-DF2": 3.24}, "binding of the last atom, against a lone adatom": {"r²SCAN+rVV10": 3.96, "PBEsol": 4.6, "rev-vdW-DF2": 4.32}, "energy per atom over the bulk metal": {"r²SCAN+rVV10": 4.89, "PBEsol": 4.76, "rev-vdW-DF2": 4.64}, "binding per atom, against free atoms": {"r²SCAN+rVV10": 3.07, "PBEsol": 4.02, "rev-vdW-DF2": 3.44}}, "agreement_on_the_sign": {"heaped less flat, for the whole cluster (positive if flat is lower)": "all 3 methods agree", "binding per atom, against lone adatoms": "all 2 methods agree"}, "structures_in_r²SCAN+rVV10": {"surface_cell_ang": [[12.27, 0.0], [6.14, 10.63]], "flat": {"shape": "planar", "raised_atoms": 0, "distances_between_neighbours_ang": [2.21, 2.21, 2.72], "each_atom's_nearest_in_the_slab_ang": ["C 2.17, C 2.30, C 2.38", "C 3.36", "C 2.17, C 2.30, C 2.37"], "heights_over_the_clean_slab's_highest_atom_but_H_ang": [1.85, 2.95, 1.85], "largest_move_of_a_slab_atom_but_H_ang": 0.4, "bader_charge_e": 0.93, "atoms'_Hirshfeld_moments_muB": [1.1, -0.6, 1.1], "moment_of_the_cell_muB": 1.4, "work_function_eV": 3.76, "binding_within_the_cluster_lifted_off_and_frozen_eV": 6.54, "binding_of_that_frozen_cluster_to_the_slab_eV": 1.85, "distance_to_its_periodic_image_ang": 9.6, "atoms_from_its_middle_ang": ["Re 1.36 -0.45 -0.36", "Re 0.00 0.91 0.73", "Re -1.36 -0.45 -0.37"], "nearest_slab_atoms_ang": ["C -1.22 -0.07 -2.50", "C 1.23 -0.07 -2.49", "C -1.22 -1.51 -2.41", "C 1.23 -1.51 -2.41", "C -2.44 0.63 -2.19", "C 2.45 0.63 -2.18", "C -2.46 -2.22 -2.26", "C 2.47 -2.22 -2.26", "C 0.00 0.66 -2.62", "C -3.68 -0.09 -2.09", "C 3.69 -0.09 -2.09", "C 0.01 -2.24 -2.41", "C -3.68 -1.51 -2.14", "C 3.69 -1.51 -2.14", "C -2.45 2.06 -2.22", "C 2.46 2.06 -2.22", "C 0.00 2.05 -2.46"]}, "heaped": {"shape": "planar", "raised_atoms": 1, "distances_between_neighbours_ang": [2.23, 2.26, 2.6], "each_atom's_nearest_in_the_slab_ang": ["C 2.21, C 2.52, C 2.53", "C 2.18, C 2.25, C 2.25, C 2.39, C 2.39, C 2.49", "C 3.99"], "heights_over_the_clean_slab's_highest_atom_but_H_ang": [2.09, 1.65, 3.67], "largest_move_of_a_slab_atom_but_H_ang": 0.31, "bader_charge_e": 0.84, "atoms'_Hirshfeld_moments_muB": [1.6, 0.5, 0.7], "moment_of_the_cell_muB": 3.0, "work_function_eV": 3.86, "binding_within_the_cluster_lifted_off_and_frozen_eV": 6.56, "binding_of_that_frozen_cluster_to_the_slab_eV": 2.66, "distance_to_its_periodic_image_ang": 10.1, "atoms_from_its_middle_ang": ["Re 0.00 1.38 -0.38", "Re 0.00 -1.19 -0.82", "Re 0.00 -0.19 1.20"], "nearest_slab_atoms_ang": ["C -0.01 -0.24 -2.78", "C -0.01 1.19 -2.59", "C 1.24 -0.93 -2.67", "C -1.25 -0.93 -2.67", "C 1.23 -2.35 -2.50", "C -1.25 -2.35 -2.50", "C -0.01 -3.06 -2.45", "C 1.24 1.90 -2.51", "C -1.25 1.90 -2.52", "C 1.23 3.32 -2.40", "C -1.24 3.32 -2.41", "C 2.48 -0.22 -2.64", "C -2.49 -0.22 -2.64", "C 2.47 1.19 -2.58", "C -0.01 4.03 -2.37", "C -2.48 1.19 -2.58"]}}, "lone_adatom": {"binding_against_the_free_atom_eV": {"r²SCAN+rVV10": 0.22, "PBEsol": 0.76, "rev-vdW-DF2": 0.2}, "in_r²SCAN+rVV10": {"each_atom's_nearest_in_the_slab_ang": ["C 3.59"], "heights_over_the_clean_slab's_highest_atom_but_H_ang": [3.29], "largest_move_of_a_slab_atom_but_H_ang": 0.02, "bader_charge_e": 0.03, "atoms'_Hirshfeld_moments_muB": [4.9], "moment_of_the_cell_muB": 5.0, "work_function_eV": 4.39}}, "free_atom's_unpaired_electrons": {"r²SCAN+rVV10": 5.0, "PBEsol": 5.0, "rev-vdW-DF2": 5.0}, "bulk_metal_cohesive_energy_eV": {"r²SCAN+rVV10": 7.96, "PBEsol": 8.79, "rev-vdW-DF2": 8.08}, "clean_slab_in_r²SCAN+rVV10": {"work_function_eV": 4.27}, "other_runs": "Those of the lone adatom, the clean slab and the other references are in this pair's record of two atoms, and each smaller cluster's in its own.", "run_times": ["relaxations with a learned potential, and not DFT, 4 runs (53 atoms): 1 to 10 s each on one shared H100.", "search for a cluster's structures on the learned potential PET-MAD-S v1.6.0 (53 atoms): 201 s on 8 vCPUs (AMD EPYC).", "search for a cluster's structures on the learned potential PET-OMat-S v1.0.0 (53 atoms): 509 s on 8 vCPUs (AMD EPYC).", "r²SCAN+rVV10 points of a first look at a cluster, in the DFT code, 6 runs (53 atoms): 107 to 333 s each on 8 vCPUs (AMD EPYC, AMD EPYC 9755).", "r²SCAN+rVV10 points of a first look at a cluster (first steps chosen on PET-MAD-S v1.6.0, corrected to them), in the DFT code, 7 runs (53 atoms): 178 to 373 s each on 8 vCPUs (AMD EPYC 9755, Intel Xeon).", "r²SCAN+rVV10 points of a first look at a cluster (first steps chosen on PET-OMat-S v1.0.0, corrected to them), in the DFT code, 4 runs (53 atoms): 207 to 291 s each on 8 vCPUs (AMD EPYC 9755).", "r²SCAN+rVV10 points that relax a cluster (first steps chosen on PET-MAD-S v1.6.0, corrected to them), in the DFT code, 3 runs (53 atoms): 153 to 591 s each on 8 vCPUs (AMD EPYC 9755, Intel Xeon).", "r²SCAN+rVV10 points that relax a cluster, in the DFT code, 2 runs (53 atoms): 300 to 522 s each on 8 vCPUs (AMD EPYC 9755).", "r²SCAN+rVV10 points that relax a cluster (first steps chosen on PET-OMat-S v1.0.0, corrected to them), in the DFT code (53 atoms): 93 s on 8 vCPUs (AMD EPYC 9755).", "r²SCAN+rVV10 points that relax a cluster, with the search for lower states, in the DFT code (53 atoms): 594 s on 16 vCPUs (AMD EPYC).", "r²SCAN+rVV10 points that relax a cluster, with the search for lower states (first steps chosen on PET-MAD-S v1.6.0, corrected to them), in the DFT code (53 atoms): 467 s on 16 vCPUs (Intel Xeon 6975P-C).", "PBEsol points that relax a cluster, with the search for lower states, in the DFT code (53 atoms): 219 s on 16 vCPUs (Intel Xeon).", "rev-vdW-DF2 points that relax a cluster, with the search for lower states, in the DFT code (53 atoms): 236 s on 16 vCPUs (AMD EPYC).", "r²SCAN+rVV10 single points of a cluster lifted off its slab, with the search for lower states, in the DFT code, 2 runs (3 atoms): 332 to 385 s each on 8 vCPUs (AMD EPYC 9755).", "PBEsol points that relax a cluster, with the search for lower states (first steps chosen on PET-MAD-S v1.6.0, corrected to them), in the DFT code (53 atoms): 293 s on 16 vCPUs (Intel Xeon).", "rev-vdW-DF2 points that relax a cluster, with the search for lower states (first steps chosen on PET-MAD-S v1.6.0, corrected to them), in the DFT code (53 atoms): 361 s on 16 vCPUs (Intel Xeon)."]}